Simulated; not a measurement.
{"formula": "Mg2GaO2(BO3)", "space_group": "Pbam", "property": "orbital make-up of the electronic states", "method": {"name": "r²SCAN, with Löwdin's projections of the states", "program": "our DFT code", "known_error": "In our tests on 61 crystals, our DFT code and VASP agreed within 0.05 eV on a centre and 1 point on a share nine times in ten, but another choice of orbitals often changes a share by 10 to 60% of itself, and typically moves a centre by 0.1 eV, or by 0.3 for an early metal's d and 0.7 for a metal's p."}, "notes": ["Our DFT code projects the states on free atoms' orbitals, made orthogonal by Löwdin's method, and our own script averages over energy, so counts and shares are approximate.", "A shell's centre is the mean energy of the middle 80% of its filled states, over all its element's atoms, and its marks are the means around their 10% and 90% points. Its count includes its share of the bonds, so a formally empty shell has one too.", "What a shell has below the lowest energy that is counted, as in the 2s bands of N, O and F, is left out, so its count can be short.", "Energies are from the valence-band top, and states are counted down to −12 eV, or −17 for Ga 4s. A shell may have gaps between its marks, so its centre is a mean and needn't be a level. Weight in a distant band can pull a mark far out, and the centre too.", "The shares of the highest filled and the lowest empty state are means over any states that are degenerate with them. Those within 0.3 eV can differ, since a flatter band nearby can outweigh that state.", "The remaining notes are on the crystal's structure and ground state.", "The gap in r²SCAN is typically 20 to 30% too narrow, by our tests."], "caution": "Some of these results are doubtful; see the notes after them.", "structure": {"cell": {"a": 9.226, "b": 12.252, "c": 2.969}, "sites": [["Mg", "2a", 0, 0, 0], ["Mg", "2d", 0, 0.5, 0.5], ["Mg", "4g", 0.0012, 0.2812, 0], ["Ga", "4h", 0.2392, 0.1159, 0.5], ["B", "4h", 0.2278, 0.8601, 0.5], ["O", "4g", 0.1104, 0.1431, 0], ["O", "4g", 0.1199, 0.577, 0], ["O", "4h", 0.1238, 0.358, 0.5], ["O", "4h", 0.1502, 0.9568, 0.5], ["O", "4h", 0.1515, 0.7622, 0.5]], "relaxed_in": "r²SCAN", "starting_structure": "a guess, made by putting other elements into another crystal's structure, and relaxing or resizing it with learned potentials"}, "values": {"filled_shells": {"Ga 4s": {"electrons_per_atom": 0.5, "centre_eV": -5.3, "lower_mark_eV": -6.7, "upper_mark_eV": -3.2}, "Ga 4p": {"electrons_per_atom": 0.8, "centre_eV": -3.35, "lower_mark_eV": -5.8, "upper_mark_eV": -1.4}, "B 2p": {"electrons_per_atom": 1.0, "centre_eV": -4.42, "lower_mark_eV": -5.6, "upper_mark_eV": -2.4}, "O 2p": {"electrons_per_atom": 5.2, "centre_eV": -2.31, "lower_mark_eV": -5.6, "upper_mark_eV": -0.4}}, "shares_within_0.3_eV_of_the_valence_band_top_percent": {"O 2p": 97, "the rest": 3}, "shares_within_0.3_eV_of_the_conduction_band_bottom_percent": {"Ga 4s": 28, "O 2p": 8, "Ga 4p": 1, "B 2p": 1, "the rest": 63}, "shares_of_the_highest_filled_state_percent": {"O 2p": 97, "the rest": 3}, "shares_of_the_lowest_empty_state_percent": {"Ga 4s": 27, "O 2p": 6, "the rest": 67}}, "ground_state": {"method": "r²SCAN", "program": "our DFT code", "energy_above_hull_meV_per_atom": 0, "magnetic_order": "none"}, "notes_on_the_results": {"notes": ["The rest of the states lies in shells that aren't named, such as most elements' outer s, or in no orbital, as between the atoms. At the conduction-band bottom it is so large that the named shells are a poor description. Most metals' empty p shells aren't projected on, so their neighbours' counts and shares take in part of that weight."]}, "run_times": {"this_property": ["Our DFT code, r²SCAN single point with density of states (36 atoms, 81 k-points, 570-point k-mesh for the density of states): 56 s on 16 vCPUs (AMD EPYC)."]}}